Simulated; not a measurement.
{"reaction": "MoH2Cp2 + (CH3)3CNH2 → MoH((CH3)3CNH)Cp2 + H2", "what": "Protolysis in the gas: the (CH3)3CNH of (CH3)3CNH2 takes the place of H on Mo, and that leaves with its H.", "abbreviations": {"Cp": "cyclopentadienyl, C5H5"}, "about": "One reaction of two uncharged molecules in the gas. The first is a precursor for atomic layer or chemical vapour deposition, a fragment of one or the product of its earlier exchanges, and the other a co-reactant, etchant, by-product or radical that it may meet. Such reactions run where doses overlap, and are only analogues of those on a surface. The reaction was listed by rule, so the same pair may react faster in another way, and its molecules may never have been made. Each is taken as a monomer, though some, such as BH3 and many of Al's, dimerise. Formulas show which atoms are joined, and no multiple bonds.", "method": {"program": "PySCF 2.15.1, in Gaussian basis sets with density fitting. Elements beyond Kr have scalar-relativistic core potentials, and lighter ones no relativity.", "search": "The learned potential OrbMol-v2 searched each molecule's shapes, conformers and spins. It sought the path from random guesses with the bonds half made, and by drawing the free molecules together, and followed each saddle down on both sides. Isomers of one complex are taken to interconvert freely.", "structures": "The lowest few forms of each molecule and the lowest path's saddles were relaxed in ωB97X-D3(BJ), in def2-TZVP with def2-SVP on C and H. So were that path's intermediates, and the reactants' complex and the deepest one where the potential binds them by over 34 kJ/mol, in one whole spin. That functional also gave the harmonic vibrations (by finite differences), the dipoles, the Mayer bond orders and the Hirshfeld charges, whose free atoms are spherical, spin-restricted Hartree–Fock ones.", "energies": "Single points on those structures in def2-TZVPD, with no counterpoise correction. ωB97M-V is the main method, and each molecule has the spin that is lowest in it. Open shells are unrestricted, and so is a singlet saddle, pair's complex or molecule with a partly filled d shell, where ωB97X-D3(BJ) finds that lower. Those states were tested for stability only in that functional, from which the others start. The d⁰ molecules of Cr, Ru and Os were tested too, unless a doubt says otherwise, but are taken as open shells only where all four functionals prefer that by 8 kJ/mol or more, since exact exchange favours it. Other singlet molecules are restricted and untested. r²SCAN has no exact exchange, and usually puts barriers too low. Spin–orbit coupling is left out, but for the levels of free O, OH and halogen atoms, which are from separate first-order PBE0 runs in our DFT code.", "thermal_terms": "Ideal gases at 1 bar, of rigid rotors with unscaled harmonic vibrations, each in one conformer. The entropy of modes under about 100 cm⁻¹ is damped by Grimme's formula. All the methods share these terms.", "rates": "Transition-state theory from the free reactants over each saddle, with Eckart's tunnelling. That is in series with their meeting, as hard spheres 5 Å across, and with the products' parting, by detailed balance with such a meeting (or for a single product, with its falling apart at kT/h). They're forward rates, in the limit of high pressure, with any complex in a steady state. An error of 10 kJ/mol changes one eightfold at 300 °C. The shared entropies' error can be tenfold too, and isn't in the spread."}, "known_errors": ["Against measurements on small molecules, ωB97M-V missed three of our five marks. Its reaction enthalpies are off by 7 kJ/mol on average (8%) in 27 cases with no transition metal, which passed, and by 20 (24%) in 14 with one, which missed. Its 16 rates of abstraction are off threefold on average, which passed. Its 12 other rates are off twentyfold, and their changes between like cases by 106%, which missed. The worst are its only two of transition metals: Ti(NMe2)4 with NH3 is ten million times too slow, for no known reason, and Fe(CO)4 with H2, which changes spin, 20,000 times too fast. Its 20 activation energies are off by 7 kJ/mol (42%), which missed. In that order CCSD(T), which lacks that Ti case, is off by 6%, 16%, elevenfold, eightfold and 21%. Four more cases have no calculated rate. Nearly all the rates are of silanes and germanes, and none is of Mo, W, Ru, Rh or Ir, nor of an exchange between centres, a silylation, an addition to an oxo or a transfer of O.", "In 47 random cases with a rate, most of them small, a separate search from other random starts gave one over ten times higher in 1 (2%), by 300,000 times, and over ten times lower in 2.", "DFT refines only the potential's lowest saddle for a stage, unless that fails. "], "molecules": {"MoH2Cp2": {"spin": "singlet", "reacting_bonds": ["Mo–H 1.67 Å, order 0.84"], "charges_e": ["Mo +0.35"], "dipole_D": 1.38, "symmetry_number": 2}, "(CH3)3CNH2": {"spin": "singlet", "reacting_bonds": ["H–N 1.02 Å, order 0.99"], "dipole_D": 1.29, "symmetry_number": 1}, "MoH((CH3)3CNH)Cp2": {"spin": "singlet", "reacting_bonds": ["Mo–N 2.04 Å, order 0.89"], "charges_e": ["Mo +0.48"], "dipole_D": 2.03, "symmetry_number": 1}, "H2": {"spin": "singlet", "reacting_bonds": ["H–H 0.76 Å, order 1.00"], "dipole_D": 0.0, "symmetry_number": 2}}, "reaction_enthalpy_at_298_K_kJ_mol": {"ωB97M-V": 71.5, "PW6B95-D3(BJ)": 63.6, "PBE0-D3(BJ)": 75.2, "r²SCAN-D4": 63.5, "range": "11.7 kJ/mol, 17% of their mean size", "signs": "agree"}, "of_which_zero_point_kJ_mol": -20.4, "reaction_entropy_at_298_K_J_mol_K": -57.5, "ωB97M-V_reaction_free_energy_at_1_bar_kJ_mol": {"100 °C": 93.4, "200 °C": 99.4, "300 °C": 105.0, "400 °C": 110.4}, "paths": [{"whole_spin": "singlet", "tries": 224, "path": "The lowest found. A lower one may exist.", "stages": [{"saddle_between": "the reactants' complex and the products' complex, by descents in DFT", "imaginary_mode_cm-1": "519i", "enthalpy_over_the_free_reactants_at_298_K_kJ_mol": {"ωB97M-V": 275.3, "PW6B95-D3(BJ)": 271.4, "PBE0-D3(BJ)": 270.9, "r²SCAN-D4": 264.6, "range": "10.7 kJ/mol, 4% of their mean size", "signs": "agree"}, "of_which_zero_point_kJ_mol": -2.7, "entropy_at_298_K_J_mol_K": -179.6, "parting": ["Mo–H 2.51 Å, order 0.81", "H–N 1.05 Å, order 0.85"], "forming": ["Mo–N 2.23 Å, order 0.43", "H–H 1.67 Å, order 0.15"], "charge_on_the_first_reactants_atoms_e": -0.13, "structure_Å": "Mo 0.00 0.00 0.00; C -0.55 -0.22 -2.19; H 0.19 -0.53 -2.93; C -0.74 1.13 -1.75; H -0.19 2.01 -2.07; C -1.85 1.10 -0.87; H -2.29 1.96 -0.37; C -2.49 -0.21 -0.96; H -3.32 -0.54 -0.35; C -1.71 -0.99 -1.77; H -1.85 -2.06 -1.93; C 1.00 -0.15 2.16; H 1.37 -1.09 2.56; C -0.29 0.35 2.37; H -1.09 -0.15 2.91; C -0.43 1.55 1.61; H -1.31 2.19 1.60; C 0.81 1.82 0.94; H 1.07 2.71 0.37; C 1.68 0.73 1.26; H 2.73 0.65 0.96; H 1.31 0.37 -0.92; H -1.32 -1.79 1.15; C 1.81 -4.26 -0.51; H 1.17 -4.45 -1.39; H 2.76 -4.80 -0.66; H 1.31 -4.69 0.37; C 2.05 -2.76 -0.32; C 2.71 -2.17 -1.57; H 3.69 -2.66 -1.75; H 2.08 -2.33 -2.46; H 2.87 -1.09 -1.45; C 2.94 -2.54 0.91; H 2.46 -2.93 1.82; H 3.18 -1.48 1.05; H 3.89 -3.09 0.77; N 0.73 -2.11 -0.13; H 0.15 -2.42 0.69; H 0.14 -2.43 -0.89"}]}], "rates": {"°C": [100, 200, 300, 400], "log10_rate_constant_cm3_per_molecule_and_s": {"ωB97M-V": [-54.3, -46.1, -40.7, -36.8], "PW6B95-D3(BJ)": [-53.8, -45.6, -40.3, -36.5], "PBE0-D3(BJ)": [-53.7, -45.6, -40.3, -36.5], "r²SCAN-D4": [-52.8, -44.9, -39.7, -36.0], "range": [1.5, 1.2, 1.0, 0.8]}, "ωB97M-V_log10_chance_per_collision": [-44.8, -36.6, -31.2, -27.4], "ωB97M-V_limited_at_300_°C_by": "a saddle", "ωB97M-V_tunnelling_factor_at_the_highest_saddle": [1.2, 1.1, 1.1, 1.1]}, "run_times": ["search over shapes, conformers and spins, with the learned potential OrbMol-v2, 3 runs (2 to 23 atoms): 12 to 127 s each on 4 vCPUs (AMD EPYC, Intel Xeon).", "ωB97X-D3(BJ) relaxations and vibrations, and single points in four functionals, in PySCF (23 atoms): 2,501 s on 8 vCPUs (AMD EPYC).", "ωB97X-D3(BJ) relaxations and vibrations, and single points in four functionals, in PySCF, 2 runs (2 to 16 atoms): 8 to 340 s each on 4 vCPUs (AMD EPYC).", "search over shapes, conformers and spins, with the learned potential OrbMol-v2 (37 atoms): 271 s on 16 vCPUs (Intel Xeon).", "ωB97X-D3(BJ) relaxations and vibrations, and single points in four functionals, in PySCF (37 atoms): 18,630 s on 16 vCPUs (AMD EPYC).", "search for a reaction's path, with the learned potential OrbMol-v2, 2 runs (39 atoms): 2,870 to 3,876 s each on 16 vCPUs (AMD EPYC).", "ωB97X-D3(BJ) saddle search and vibrations, and single points in four functionals, in PySCF (39 atoms): 14,384 s on 16 vCPUs (AMD EPYC)."]}